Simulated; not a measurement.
{"formula": "Sr8NiMn2N8", "space_group": "C2/m", "property": "orbital make-up of the electronic states", "method": {"name": "r²SCAN, with Löwdin's projections of the states", "program": "our DFT code", "known_error": "In our tests on 61 crystals, our DFT code and VASP agreed within 0.05 eV on a centre and 1 point on a share nine times in ten, but another choice of orbitals often changes a share by 10 to 60% of itself, and typically moves a centre by 0.1 eV, or by 0.3 for an early metal's d and 0.7 for a metal's p."}, "notes": ["Our DFT code projects the states on free atoms' orbitals, made orthogonal by Löwdin's method, and our own script averages over energy, so counts and shares are approximate.", "A shell's centre is the mean energy of the middle 80% of its filled states, over all its element's atoms, and its marks are the means around their 10% and 90% points. Its count includes its share of the bonds, so a formally empty shell has one too.", "What a shell has below the lowest energy that is counted, as in the 2s bands of N, O and F, is left out, so its count can be short.", "Energies are from the Fermi level, and states are counted down to −12 eV. A shell may have gaps between its marks, so its centre is a mean and needn't be a level. Weight in a distant band can pull a mark far out, and the centre too.", "Densities of states are of both spins, and are converged to about 5%, except beside narrow peaks and in dips. Those at the Fermi level are averaged over about 0.1 eV, so beside a steep edge they take in its tail.", "The rest of the states lies in shells that aren't named, such as most elements' outer s, or in no orbital, as between the atoms. Most metals' empty p shells aren't projected on, so their neighbours' counts and shares take in part of that weight.", "The empty d shell of Sr is projected on for the shares, and not for the counts.", "The d shell of Sr is wide enough to take in part of the neighbours' states, so its weight at the Fermi level can be too high.", "The remaining notes are on the crystal's structure and ground state.", "r²SCAN can give a metal moments that are too large, or that the real one lacks, and can choose the wrong order."], "caution": "The crystal's structure or ground state is in some doubt; see the notes after the results.", "structure": {"cell": {"a": 18.569, "b": 5.319, "c": 7.49, "beta": 105.53}, "sites": [["Sr", "4i", 0.0988, 0, 0.4627], ["Sr", "4i", 0.1667, 0, 0.969], ["Sr", "4i", 0.2984, 0, 0.6932], ["Sr", "4i", 0.4731, 0, 0.2448], ["Ni", "2a", 0, 0, 0], ["Mn", "4i", 0.313, 0, 0.2939], ["N", "4i", 0.0229, 0, 0.7867], ["N", "4i", 0.2227, 0, 0.3267], ["N", "4i", 0.3245, 0, 0.0725], ["N", "4i", 0.3936, 0, 0.4885]], "relaxed_in": "r²SCAN", "starting_structure": "a guess, made by putting other elements into another crystal's structure, and relaxing or resizing it with learned potentials"}, "values": {"filled_shells": {"Ni 3d": {"electrons_per_atom": 8.5, "centre_eV": -2.95, "lower_mark_eV": -5.0, "upper_mark_eV": -1.5}, "Mn 3d": {"electrons_per_atom": 5.4, "centre_eV": -2.93, "lower_mark_eV": -4.7, "upper_mark_eV": -0.5}, "N 2p": {"electrons_per_atom": 4.5, "centre_eV": -3.19, "lower_mark_eV": -4.6, "upper_mark_eV": -1.7}}, "states_at_the_fermi_level_per_eV_per_atom": 0.24, "mean_states_per_eV_per_atom_in_ranges_from_the_fermi_level": {"−1.5 to 0 eV": 0.28, "−0.3 to 0 eV": 0.3, "0 to 0.3 eV": 0.19, "0 to 1.5 eV": 0.35}, "shares_at_the_fermi_level_percent": {"N 2p": 42, "Mn 3d": 29, "Ni 3d": 16, "Sr 4d": 10, "the rest": 3}, "states_at_the_fermi_level_per_eV_per_atom_of_its_element": {"Sr 4d": 0.058, "Ni 3d": 0.73, "Mn 3d": 0.67, "N 2p": 0.24}}, "ground_state": {"method": "r²SCAN", "program": "our DFT code", "energy_above_hull_meV_per_atom": 0, "magnetic_order": "ferrimagnetic", "kind_of_order_is_decided_in_this_method": false}, "notes_on_the_results": {"notes": ["Within 1.5 eV of the Fermi level the density of states, per eV and atom and averaged over about 0.1 eV, is highest (0.70) at the lower end of that range. Within 1.5 eV of the Fermi level it is lowest (0.13) at −0.75 eV.", "The remaining notes are on the crystal's structure and ground state.", "The magnetic order is undecided, since the lowest states are too close to rank with confidence.", "Without a U, r²SCAN may turn an insulating nitride with moments into a metal: in our tests HSE06 opened a gap of over 0.3 eV in 12 of 40 such metals."]}, "run_times": {"this_property": ["Our DFT code, r²SCAN single point with density of states, 2 runs (19 atoms, 245 k-points, 1,521-point k-mesh for the density of states, spin-polarised): 5.5 to 11 min each on 16 vCPUs (AMD EPYC).", "Of these, the runs added for the analysis of the shells (methods run: r²SCAN) used 3.0 vCPU-hours.", "Of these, the runs added for the analysis of the Fermi level (methods run: r²SCAN) used 87 vCPU-minutes.", "A calculation may also rest on runs that weren't added for it."]}}